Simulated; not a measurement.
{"series": "Substitutional Os at the 1/2⟨110⟩ edge dislocation in fcc elements", "what_changes": "the host", "about": "These values are gathered from the members' own records, and the series may have further members that aren't given here. A pair of members is compared in the methods that have both. The methods disagree on it if two put it in opposite orders, each by more than any stated margin, and it's otherwise too close to tell if one is within that margin. Signs are counted likewise. A percentage is null where the mean size is within the margin. Agreement between methods doesn't show that they're right.", "quantities": [{"quantity": "the binding energy at the best place found, in eV (positive for attraction)", "methods_and_checks": ["Plane-wave PAW DFT, on periodic arrays of dislocations 1 to 4 nm apart. PBEsol relaxed the structures, or RPBE those of Fe, Co and Ni, and the other methods are single points. This kind of calculation narrowly missed its check against measurements. r²SCAN gave 9 of 13 bindings within a factor of 1.5 (median error 18%), while H in Al, N in Fe, O in Ta and Ag in Al were 36 to 70% too weak. Differences between like cases had 13 of 16 signs right, but a median error of 53%, where 50% was allowed. That covers only the hosts Al, Fe, Ni, Cu, Ag, Ta and W."], "members": [{"member": "Al", "PBEsol": 0.22, "r²SCAN": 0.19, "RPBE": 0.22}, {"member": "Ni", "r²SCAN": 0.2}, {"member": "Cu", "PBEsol": 0.05, "r²SCAN": 0.05, "RPBE": -0.04}, {"member": "Rh", "PBEsol": 0.03, "r²SCAN": 0.02, "RPBE": 0.0}, {"member": "Pd", "note": "Its record lists doubts.", "PBEsol": 0.01, "RPBE": 0.06}, {"member": "Ag", "PBEsol": 0.03, "r²SCAN": 0.0, "RPBE": 0.01}, {"member": "Ir", "PBEsol": 0.04, "r²SCAN": 0.05, "RPBE": 0.03}, {"member": "Pt", "note": "Its record lists doubts.", "PBEsol": -0.06, "r²SCAN": -0.04, "RPBE": -0.02}, {"member": "Au", "note": "Its record lists doubts.", "PBEsol": -0.02, "r²SCAN": 0.02, "RPBE": 0.01}]}]}